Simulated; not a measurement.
{"formula": "Fr2RbF3", "space_group": "Immm", "property": "effective masses", "method": {"name": "r²SCAN without spin–orbit coupling or phonons, as the bare bands' conductivity masses, averaged over each edge's carriers at 300 K", "program": "The DFT code and BoltzTraP2 26.3.1", "known_error": "In our tests against HSE06 with spin–orbit coupling, r²SCAN's mean masses were 8% off for the electrons of 12 semiconductors and 13% off for the holes of nine, which were mostly too light."}, "notes": ["A carrier's mass is the harmonic mean over directions.", "The distance to the next band is the least at one k-point, among the states within 0.1 eV of the edge.", "Spin–orbit coupling on its heavy atoms can change the masses markedly.", "Values are capped at 50 mₑ. A heavier mass is only rough, and the interpolation's noise can make it far too light.", "Coordinates of k are in the reciprocal axes of the conventional cell.", "The remaining notes are on the crystal's structure and ground state.", "Nearly all the compounds of Fr from which the hull is built are copies of like elements' compounds, so a missing competing phase is likelier than usual.", "The gap of a halide in r²SCAN is typically 25 to 35% too narrow, by our tests.", "With spin–orbit coupling a gap in r²SCAN is usually too narrow, so it needn't be nearer the real one than the gap without."], "structure": {"cell": {"a": 4.221, "b": 6.008, "c": 12.767}, "sites": [["Fr", "4i", 0, 0, 0.3324], ["Rb", "2a", 0, 0, 0], ["F", "2d", 0.5, 0, 0.5], ["F", "4j", 0.5, 0, 0.1497]], "relaxed_in": "r²SCAN", "starting_structure": "a guess, made by putting other elements into another crystal's structure, with its cell estimated from like compounds, by learned potentials and a fit to DFT's volumes"}, "values": {"electron_mass_mₑ": 0.38, "electron_masses_by_direction_mₑ": {"along a": 0.36, "along b": 0.39, "along c": 0.39}, "electron_density_of_states_mass_mₑ": 0.37, "effective_density_of_conduction_states_at_300_K_per_cm3": 5.7e+18, "conduction_bottom_at": "Γ", "distance_to_the_next_conduction_band_eV": 1.67, "hole_mass_mₑ": 2.0, "hole_masses_by_direction_mₑ": {"along b": 0.72, "along a": 16, "along c": "over 50"}, "hole_density_of_states_mass_mₑ": 6.5, "effective_density_of_valence_states_at_300_K_per_cm3": 4.2e+20, "valence_top_at": "zone-boundary point k = (0, 0, 1)", "distance_to_the_next_valence_band_eV": 0.0}, "ground_state": {"method": "r²SCAN", "program": "dft", "energy_above_hull_meV_per_atom": 12, "magnetic_order": "none"}, "notes_on_the_results": {"notes": ["Holes, whose edge lies at the zone-boundary point k = (0, 0, 1): 0.72 mₑ along b, 16.1 along a and 58 along c, with a harmonic mean of 2.03. Their density-of-states mass, with all bands and valleys, is 6.54 mₑ. At the edge's own wavevector, the next band lies 0.22 eV lower. Among the states within 0.1 eV of the edge, that vertical distance falls to zero."]}, "run_times": {"this_property": ["r²SCAN single point with band energies, 2 runs (6 atoms, 72 k-points): 10 s (bands at 35 k-points) and 18 s (bands at 65 k-points) on 4 vCPUs (Intel Xeon).", "r²SCAN single point with band energies, 4 runs (6 atoms, 72 k-points): from 5 s (bands at 259 k-points) to 12 s (bands at 273 k-points) on 16 vCPUs, summing to 29 s.", "BoltzTraP2, band interpolation and Boltzmann transport (6 atoms, 6 bands, 604 irreducible k-points): 22 s on 4 vCPUs (AMD EPYC).", "Together these used 11 vCPU-minutes."]}}